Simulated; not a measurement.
{"material": "Fm-3m Ag(110) on F-43m ZnSe(110)", "family": "metals on semiconductors and insulators", "design": {"substrate": "ZnSe", "film": "Ag", "fit": 1}, "method": "One abrupt interface between two stoichiometric slabs in vacuum, at 0 K, with the film strained to the substrate. Indices are on the axes of each space group's standard setting. Each crystal was relaxed beforehand in r²SCAN+rVV10 in VASP. The learned potential PET-MAD ranked its faces and endings, and with D3 chose the arrangement, and but for magnetic metals and some other magnets set the film's thinning and inner displacements and each slab's far face, which DFT holds as they are. r²SCAN+rVV10 in our DFT code (PAW, 480 eV, dipole correction) relaxed up to 6 Å on each side of the interface, and the same atoms of each slab alone, for up to three pairs of endings. The values are those of the pair with the highest work of separation less the cost of its two cuts, which is the potential's less what the bare slabs gain in DFT. Band edges are those of the unstrained bulk crystals in HSE06, plus any spin–orbit shift from r²SCAN in VASP, lined up by the atoms' potentials in each slab's middle, and followed to the interface along any field there.", "check_against_measurements": {"summary": "The barriers were compared with published measurements on 249 pairs, whatever face was measured and with a pair's two barriers related by its measured gap, and were 0.45 eV off for electrons and 0.53 for holes (root mean square), with the largest misses on wide gaps. Their differences between two substrates under one metal beat predicting none, though for electrons only narrowly without the gaps of over 5 eV, but those between two metals on one substrate didn't: they were 0.44 eV off against 0.38, though 70% of those measured at 0.2 eV or more had the right sign. The works were compared with those of 62 pairs, mostly from liquid drops on ceramics or glass and then raised by 28% (the median by which the solid metals' calculated surface energies exceed their liquids' measured surface tensions), and were 0.76 J/m² too high on average, most of all on nitrides, SiC and diamond, and their differences were worse than predicting none (1.04 against 0.54 J/m²). The dipole is unchecked. Where two metals' barriers were calculated to differ by 0.65 eV or more, the measured difference was typically a third of that, so a ranking of metals is the calculation's, and may not hold in real contacts. The 25 electron barriers that were calculated at 0.6 eV or less, with 1.5 eV or more for holes, were 0.5 eV too low on average. About a fifth of the library was added after this comparison: most of its magnets, ordered alloys and semimetals, every crystal of over 24 atoms, and those with Pr, Nd or a noble gas. Eleven electron barriers with those metals, seven of them Cr's, were then 0.77 eV off, or 0.43 without Cr on BN, which was 2.2 eV too low. Three more were stopped unfinished.", "properties": {"electron barrier": {"bar": "missed, with an error in a change of substrate of 0.63 eV, against a bar of 0.40 and 1.31 for predicting no change", "least_change_taken_as_resolved": "0.65 eV"}, "hole barrier": {"bar": "missed, with an error in a change of substrate of 0.80 eV, against a bar of 0.40 and 1.71 for predicting no change", "least_change_taken_as_resolved": "0.8 eV"}}, "failed": {"a barrier's change between two metals on one substrate": "an error of 0.44 eV, against a bar of 0.40 and 0.38 for predicting no change", "work of separation": "an error in a change of 1.04 J/m², against a bar of 0.45 and 0.54 for predicting no change"}}, "known_limit": "Against measurements of liquid metals on crystals with a gap, this method's works of separation did worse than predicting no change. They are those of ideal, clean faces, and can be many times the measured ones, above all on diamond, SiC and nitrides. Our DFT code often warns that a k-mesh, which is shifted off Γ, lacks the crystal's symmetry. For 107 bulk crystals with that warning, the HSE06 gaps were within 0.1 eV of VASP's. Its effect on the slabs is untested.", "warnings": ["Nothing tests how far the two crystals would react in time, or whether this interface could be grown. Other faces, endings or oxygen contents can give very different values."], "substrate": {"formula": "ZnSe", "space_group": "F-43m", "lattice_lengths_A": [5.645, 5.645, 5.645], "face": "(110)", "cells_in_the_ending": 1, "outer_planes_before_relaxing": "ZnSe, ZnSe at 2.0 Å", "on_the_relaxed_bare_face": "each element's outermost atom lies at a depth of 0.0 Å for Se and 0.6 Å for Zn", "hse06_gap_eV": 2.34, "r2scan_rvv10_gap_without_spin_orbit_coupling_eV": 1.87, "spin_orbit_coupling_included": true, "bare_ionisation_energy_eV": 6.18, "bare_electron_affinity_eV": 3.83}, "film": {"formula": "Ag", "space_group": "Fm-3m", "lattice_lengths_A": [4.083, 4.083, 4.083], "face": "(110)", "cells_in_the_ending": 1, "outer_planes_before_relaxing": "Ag, Ag at 1.4 Å, Ag at 2.9 Å", "note": "The lattice lengths are the unstrained crystal's, and the bare levels the strained film's.", "bare_work_function_eV": 4.24}, "fit": "2 cells of Ag(110) on 1 of ZnSe(110), with [001] along [1-10], in 22.5 Å² and 36 atoms; the film is strained by −2.2% and −2.2% in the plane and +2.6% along its normal", "values": {"electron_barrier_eV": 1.03, "hole_barrier_eV": 1.31, "work_of_separation_J_per_m2": 0.83, "shortest_distance_across_A": 2.6, "interface_dipole_eV": -0.62}, "standard_errors": {}, "definitions": {"electron_barrier_eV": "The substrate's conduction edge less the Fermi level.", "hole_barrier_eV": "The Fermi level less the substrate's valence edge.", "work_of_separation_J_per_m2": "The energy to part the interface into two relaxed slabs, with the film still strained.", "shortest_distance_across_A": "The shortest distance between an atom of the substrate and one of the film.", "interface_dipole_eV": "How far joining raises the film's levels against the substrate's, from where a common vacuum level puts them."}, "search": ["the learned potential PET-MAD, with D3's dispersion, relaxed 32 placings, and has a work of separation of 0.88 J/m² for this one", "ZnSe ends, before relaxing and in one cell of its face, in ZnSe, ZnSe at 2.0 Å"], "other_endings": [], "bonding": "shortest distance across 2.60 Å (Ag–Se, the film's atom first); contacts within 1.17 times their covalent radii and 0.7 Å of both atoms' shortest: Ag–Se 8.9 per nm² at 2.60–2.72 Å, Ag–Zn 8.9 per nm² at 2.74–2.75 Å", "structure": {"cell_A": [[3.991, 0.0, 0.0], [0.0, 5.645, 0.0], [0.0, 0.0, 44.8]], "symbols": "Zn Se Zn Se Zn Se Zn Se Zn Se Zn Se Zn Se Zn Se Zn Se Zn Se Ag Ag Ag Ag Ag Ag Ag Ag Ag Ag Ag Ag Ag Ag Ag Ag", "substrate_atoms": 20, "positions_from_the_learned_potential_A": [[1.99, 3.24, 7.84], [3.99, 4.36, 7.21], [0.0, 5.63, 9.28], [2.0, 1.41, 9.38], [2.0, 2.83, 11.38], [0.0, 4.25, 11.33], [0.0, 0.0, 13.35], [2.0, 1.41, 13.35], [2.0, 2.82, 15.34], [0.0, 4.23, 15.34], [0.0, 0.0, 17.34], [2.0, 1.41, 17.34], [2.0, 2.82, 19.33], [0.0, 4.23, 19.33], [0.0, 5.62, 21.35], [2.0, 1.38, 21.3], [2.0, 2.87, 23.19], [0.0, 4.23, 23.4], [3.99, 5.59, 25.47], [2.0, 1.38, 25.14], [3.98, 1.35, 37.59], [1.99, 5.59, 36.2], [3.99, 1.36, 34.68], [1.99, 5.59, 33.22], [3.99, 1.36, 31.75], [1.99, 5.59, 30.28], [3.99, 1.36, 28.81], [1.99, 5.55, 27.4], [3.98, 4.18, 37.59], [1.99, 2.76, 36.2], [3.99, 4.18, 34.68], [1.99, 2.77, 33.22], [3.99, 4.17, 31.74], [1.99, 2.78, 30.24], [3.99, 4.18, 28.75], [1.99, 2.81, 27.31]], "relaxed_positions_A": [[1.99, 3.24, 7.84], [3.99, 4.36, 7.21], [0.0, 5.63, 9.28], [2.0, 1.41, 9.38], [2.0, 2.83, 11.38], [0.0, 4.25, 11.33], [0.0, 0.0, 13.35], [2.0, 1.41, 13.35], [2.0, 2.82, 15.34], [0.0, 4.23, 15.34], [0.0, 0.0, 17.34], [2.0, 1.41, 17.34], [2.0, 2.82, 19.33], [0.0, 4.23, 19.33], [0.0, 5.63, 21.37], [2.0, 1.39, 21.29], [2.0, 2.88, 23.2], [0.0, 4.24, 23.39], [3.99, 5.58, 25.52], [1.99, 1.38, 25.13], [3.98, 1.35, 37.6], [1.99, 5.59, 36.21], [3.98, 1.36, 34.69], [1.99, 5.59, 33.22], [3.99, 1.36, 31.74], [1.99, 5.59, 30.29], [3.99, 1.35, 28.77], [1.99, 5.53, 27.4], [3.98, 4.17, 37.6], [1.99, 2.76, 36.21], [3.98, 4.18, 34.69], [1.99, 2.76, 33.22], [3.99, 4.17, 31.73], [1.99, 2.77, 30.23], [3.99, 4.17, 28.74], [1.99, 2.8, 27.3]], "largest_force_eV_per_A": 0.041}, "run_times": ["structure search with the learned potential PET-MAD and D3 (36 atoms): 92 s on 16 vCPUs (AMD EPYC).", "r²SCAN+rVV10 potentials and edges of a bulk crystal in our DFT code (2 atoms): 5 s on 16 vCPUs (Intel Xeon).", "HSE06 band edges of a bulk crystal in our DFT code (2 atoms): 6 s on 16 vCPUs (AMD EPYC).", "r²SCAN+rVV10 relaxation of a slab in our DFT code, 3 runs (16 to 36 atoms): 17 to 48 s each on 16 vCPUs (AMD EPYC).", "r²SCAN+rVV10 single point of a slab in our DFT code, 3 runs (16 to 36 atoms): 10 to 48 s each on 16 vCPUs (AMD EPYC)."]}